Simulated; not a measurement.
{"series": "Thermal ALD on CoSi₂(111) with SiH3Cl", "what_changes": "the metal's precursor", "about": "These values are gathered from the members' own records, and the series may have further members that aren't given here. A pair of members is compared in the methods that have both. The methods disagree on it if two put it in opposite orders, each by more than any stated margin, and it's otherwise too close to tell if one is within that margin. Signs are counted likewise. A percentage is null where the mean size is within the margin. Agreement between methods doesn't show that they're right.", "quantities": [{"quantity": "the lowest temperature at which the film grows, limited or not, in K", "methods_and_checks": ["Our own mean-field simulations of thermal ALD on one face of the film, every 25 °C from 50 to 650 °C, with rate constants from plane-wave DFT: rev-vdW-DF2's structures and vibrations, and each functional's single points. Doses are 10 Pa of the precursor for 2 s and 100 Pa of each co-reactant for 10 s. optB88-vdW is close kin to rev-vdW-DF2, and RPBE has no dispersion, which can give a molecule a false barrier to landing. The model has only the film's own surface and buries free carbon only where a quantity says so, so it can miss the decomposition that ends a real window. It assumes that by-products never return, so that an uphill cycle can run, that a dose of Si or B limits itself, and that just one layer of a compound film can react in a cycle, and mixes freely. It also assumes that H and a co-reactant's own species don't crowd the precursor's, though in DFT's layers they do. Many windows rest on that, so a note gives rev-vdW-DF2's value with shared crowding where it differs. Each cycle has its own list of steps, whose choice can change a carbon-bearing precursor's growth hundreds of times, and decide whether there is any. A full layer can jam, since a step's products need their whole size in it, which can give a false lack of growth. Growth can be very sensitive to those sizes: making one residue 7% smaller cut one cycle's a hundredfold, and giving fragments that differ only in H their own sizes, in place of one, moved some onsets by over 200 K, in several functionals alike. Growth counts as the film's where it's near its composition, the precursor doesn't go on depositing with its residues, and no one foreign solid stays favoured, with over one atom a nm² of its foreign elements on the face, through all the doses (in unlimited growth, the precursor's) of the last cycle, or of most of the last ones where they swing. One usually is after some dose, so a real film may be impure. Growth doesn't count as self-limited where a longer dose of the precursor, or of a co-reactant with Al or Zn, was found to raise the deposit steeply, to several layers. All four functionals put every checked deposition from a halide, a carbonyl or RuO4 too far uphill, by about half of its enthalpy's mean size, so a lack of growth, or etching, may be false even where they agree. This model missed our pass mark against published processes (70% of each outcome right, and temperatures within 50 K, better than guessing their median and 75% in order). So did an earlier version, whose cases guided its changes. It ran at its own doses, on flat faces, and is fitted to no case, but wasn't built blind to any. Growth counted, self-limited or not, at any temperature that the paper tried, unless one foreign solid stayed favoured. The figures are rev-vdW-DF2's. Its new cases are too few for a pass. Of 6 processes that grew the metal, it grew it in 3, but all of those are just old cases with one more dose. In 6 that grew an oxide or a nitride, it grew no metal, but nothing else either. For 7 precursors, its temperatures of decomposition were a mean 219 K from the published ones (42% of the absolute temperature; +162 K with its sign), or 120 K (23%; +40 K) if their carbon can become graphite, against 85 K for guessing their median. Many of the published ones are only upper bounds, and one is disputed. On the old cases, which are no test of the changes, it grew the metal in 19 of the 24 that did (RPBE in 4, and rev-vdW-DF2 in 2 if every adsorbate crowds every other), and wrongly in 3 of the 11 that didn't. It was off by 78 K (16%; +58 K) in 18 lowest reported temperatures of growth, against 47 K for guessing, and by 267 K (50%; +255 K) in 8 of decomposition, or 126 K (24%; +37 K) with graphite, against 86 K. Temperatures outside 50 to 650 °C count as those ends, and without graphite 9 of the 15 precursors didn't decompose below 650 °C. Most of the processes that grew the metal burn the ligands of Ru, Rh or Ir, and none confirms the model's growth from a chloride, or of a silicide or an aluminide. The model also missed our pass mark on published processes for Co, Cu, Ni, Pt, W and four nitrides, with no silicide or aluminide among them. They were listed beforehand, but the model was then changed after runs on closely related cycles, and a few weren't calculated. In rev-vdW-DF2 it grew the metal in 13 of 15 that did (7 if every adsorbate crowds every other, and 4 in RPBE), though two of those were only a Cu precursor's own decomposition. The count stayed at 13 until more of nitrogen's steps were added, which made it 14, but that came after these results had been seen, so the gain is no test. It grew the metal in just 2 of 12 more that had been set aside as poorer tests. It grew a conducting nitride in 2 of 10 that did, and only from 450 °C. Of 28 that gave an oxide, another nitride or nothing, it wrongly grew the conductor in 11 (4 with that crowding), and nothing in 14. With O₂ or O₃ as the only co-reactant, all 12 processes of Co, Cu, Ni and W really gave oxides, but it gave the metal in 7. It was off by a mean 122 K (23% of the absolute temperature; +89 K with its sign) in 11 lowest reported temperatures of growth, most of all on the nitrides, against 79 K for guessing their median. In 11 temperatures of decomposition, many only bounds and none on Cu or Ni, it was off by 264 K (51%; +264 K), or 135 K (26%; +84 K) with graphite, against 66 K. Those figures count as 650 °C the 2 that didn't grow below that, and the 7 that didn't decompose (1 with graphite)."], "members": [{"member": "Co(CH2CHCH2)(CO)3", "note": "None up to 923 K in rev-vdW-DF2, r²SCAN+rVV10 and RPBE. With shared crowding, 523 K. The cycles already deposit from 448 K in rev-vdW-DF2 (solid C), 498 K in r²SCAN+rVV10 (solid C) and 398 K in optB88-vdW (solid C), and only the favouring of that solid keeps this from counting. How much of it would form wasn't calculated. Any metal from the precursor by itself grows at this compound face's rates, though it would soon cover the face, so such growth may be false. The precursor's carbon has no sink in the model's main runs, so any that stays shuts the face, and limits the growth by assumption. A lack of deposition by the precursor alone, or a window's upper end, is therefore no sign that it's stable. In the other limit, if its carbon can also become graphite with no barrier, which may be too easy, the precursor alone first goes on depositing at 250 °C in rev-vdW-DF2. Only bare C atoms and chains become graphite, so any other fragments can jam the face, and delay that by over 100 K. In rev-vdW-DF2 at 400 °C a dose converts or removes nearly all of the main solid in the one layer within reach, so with a deeper reach it might go on. Near or below the simulated amounts of Cl*, DFT's layers rebuild the face or react, so their saturation is unsure, and a real face may go on reacting.", "optB88-vdW": 873.0}, {"member": "Co(CO)3(NO)", "note": "None up to 923 K in rev-vdW-DF2, r²SCAN+rVV10, optB88-vdW and RPBE. The precursor's carbon has no sink in the model's main runs, so any that stays shuts the face, and limits the growth by assumption. A lack of deposition by the precursor alone, or a window's upper end, is therefore no sign that it's stable. In the other limit, if its carbon can also become graphite with no barrier, which may be too easy, the precursor alone still stops up to 650 °C in rev-vdW-DF2. Other residues, or fragments that don't reach bare C, can still shut the face, so that is no sign of stability either. Near or below the simulated amounts of O*, DFT's layers rebuild the face or react, so their saturation is unsure, and a real face may go on reacting."}, {"member": "Co(EtCp)2", "note": "None up to 923 K in rev-vdW-DF2, r²SCAN+rVV10, optB88-vdW and RPBE. The cycles already deposit from 698 K in rev-vdW-DF2 (solid C), 773 K in r²SCAN+rVV10 (solid C) and 873 K in optB88-vdW (solid C), and only the favouring of that solid keeps this from counting. How much of it would form wasn't calculated. Any metal from the precursor by itself grows at this compound face's rates, though it would soon cover the face, so such growth may be false. The precursor's carbon has no sink in the model's main runs, so any that stays shuts the face, and limits the growth by assumption. A lack of deposition by the precursor alone, or a window's upper end, is therefore no sign that it's stable. In the other limit, if its carbon can also become graphite with no barrier, which may be too easy, the precursor alone first goes on depositing at 350 °C in rev-vdW-DF2. Only bare C atoms and chains become graphite, so any other fragments can jam the face, and delay that by over 100 K. "}, {"member": "Co(Me-amd)2", "note": "None up to 923 K in r²SCAN+rVV10 and RPBE. With shared crowding, none. The cycles already deposit from 498 K in rev-vdW-DF2 (solid C) and 473 K in optB88-vdW (solid C), and only the favouring of that solid keeps this from counting. How much of it would form wasn't calculated. At 300 °C rev-vdW-DF2 favours solid C after Co(Me-amd)2, by 1.13 eV an atom. The model keeps such atoms on top, for another dose to remove, so a real film may be less pure, or that solid. Any metal from the precursor by itself grows at this compound face's rates, though it would soon cover the face, so such growth may be false. As the precursor lands, a ligand already lets go of much of its hold on the metal, so its binding includes that, and its first barriers aren't those of the whole molecule. Whether a search finds such a form is partly chance, and can make similar precursors' binding differ by over 2 eV. The precursor's carbon has no sink in the model's main runs, so any that stays shuts the face, and limits the growth by assumption. A lack of deposition by the precursor alone, or a window's upper end, is therefore no sign that it's stable. In the other limit, if its carbon can also become graphite with no barrier, which may be too easy, the precursor alone first goes on depositing at 250 °C in rev-vdW-DF2. Only bare C atoms and chains become graphite, so any other fragments can jam the face, and delay that by over 100 K. CoCl2 leaves as fast as its vapour pressure in the model allows at 275 to 350 °C in r²SCAN+rVV10. That rate is an upper bound, and the pressure can be several powers of ten off, so any etching, onset or end of growth there is unsure. Each functional takes free Co(Me-amd)2 at its own lowest spin, with 1 unpaired electron in rev-vdW-DF2, but 3 in r²SCAN+rVV10. On the face they all began from rev-vdW-DF2's spin, so one that favours another may bind it too weakly, by up to several tenths of an eV. At 225 °C in optB88-vdW the cycles don't settle, but swing, and their mean is given. Such swings need the model's uniform layer, and may not be real. In rev-vdW-DF2 at 225 to 400 °C a dose converts or removes nearly all of the main solid in the one layer within reach, so with a deeper reach it might go on. Near or below the simulated amounts of Cl*, DFT's layers rebuild the face or react, so their saturation is unsure, and a real face may go on reacting.", "rev-vdW-DF2": 573.0, "optB88-vdW": 573.0}, {"member": "Co(acac)2", "note": "None up to 923 K in rev-vdW-DF2, r²SCAN+rVV10, optB88-vdW and RPBE. The cycles already deposit from 748 K in rev-vdW-DF2 (solid SiO2), 873 K in r²SCAN+rVV10 (solid SiO2) and 798 K in optB88-vdW (solid SiO2), and only the favouring of that solid keeps this from counting. How much of it would form wasn't calculated. Any metal from the precursor by itself grows at this compound face's rates, though it would soon cover the face, so such growth may be false. The precursor's carbon has no sink in the model's main runs, so any that stays shuts the face, and limits the growth by assumption. A lack of deposition by the precursor alone, or a window's upper end, is therefore no sign that it's stable. In the other limit, if its carbon can also become graphite with no barrier, which may be too easy, the precursor alone still stops up to 650 °C in rev-vdW-DF2. Other residues, or fragments that don't reach bare C, can still shut the face, so that is no sign of stability either. Each functional takes free Co(acac)2 at its own lowest spin, with 1 unpaired electron in rev-vdW-DF2, but 3 in r²SCAN+rVV10. On the face they all began from rev-vdW-DF2's spin, so one that favours another may bind it too weakly, by up to several tenths of an eV. Near or below the simulated amounts of O*, DFT's layers rebuild the face or react, so their saturation is unsure, and a real face may go on reacting."}, {"member": "Co(acac)3", "note": "None up to 923 K in rev-vdW-DF2, r²SCAN+rVV10 and RPBE. The cycles already deposit from 798 K in optB88-vdW (solid SiO2), and only the favouring of that solid keeps this from counting. How much of it would form wasn't calculated. Any metal from the precursor by itself grows at this compound face's rates, though it would soon cover the face, so such growth may be false. The precursor's carbon has no sink in the model's main runs, so any that stays shuts the face, and limits the growth by assumption. A lack of deposition by the precursor alone, or a window's upper end, is therefore no sign that it's stable. In the other limit, if its carbon can also become graphite with no barrier, which may be too easy, the precursor alone still stops up to 650 °C in rev-vdW-DF2. Other residues, or fragments that don't reach bare C, can still shut the face, so that is no sign of stability either.", "optB88-vdW": 923.0}, {"member": "Co(iPr-amd)2", "note": "None up to 923 K in rev-vdW-DF2, r²SCAN+rVV10, optB88-vdW and RPBE. How much of it would form wasn't calculated. Any metal from the precursor by itself grows at this compound face's rates, though it would soon cover the face, so such growth may be false. As the precursor lands, a ligand already lets go of much of its hold on the metal, so its binding includes that, and its first barriers aren't those of the whole molecule. Whether a search finds such a form is partly chance, and can make similar precursors' binding differ by over 2 eV. The precursor's carbon has no sink in the model's main runs, so any that stays shuts the face, and limits the growth by assumption. A lack of deposition by the precursor alone, or a window's upper end, is therefore no sign that it's stable. In the other limit, if its carbon can also become graphite with no barrier, which may be too easy, the precursor alone first goes on depositing at 250 °C in rev-vdW-DF2. Only bare C atoms and chains become graphite, so any other fragments can jam the face, and delay that by over 100 K. Each functional takes free Co(iPr-amd)2 at its own lowest spin, with 1 unpaired electron in rev-vdW-DF2, but 3 in r²SCAN+rVV10 and 3 in RPBE. On the face they all began from rev-vdW-DF2's spin, so one that favours another may bind it too weakly, by up to several tenths of an eV. Growth counts as self-limited at 350 to 375 °C in rev-vdW-DF2; 350 °C in optB88-vdW, though it's unlimited at a lower temperature. Only thresholds tell the two apart, so it may still rise in step with the dose. At 300 °C in optB88-vdW the cycles don't settle, but swing, and their mean is given. Such swings need the model's uniform layer, and may not be real. Near or below the simulated amounts of N*, DFT's layers rebuild the face or react, so their saturation is unsure, and a real face may go on reacting."}, {"member": "Co(iPr-dad)2", "note": "None up to 923 K in rev-vdW-DF2, r²SCAN+rVV10, optB88-vdW and RPBE. The cycles already deposit from 823 K in optB88-vdW (solid Si3N4), and only the favouring of that solid keeps this from counting. How much of it would form wasn't calculated. Any metal from the precursor by itself grows at this compound face's rates, though it would soon cover the face, so such growth may be false. The precursor's carbon has no sink in the model's main runs, so any that stays shuts the face, and limits the growth by assumption. A lack of deposition by the precursor alone, or a window's upper end, is therefore no sign that it's stable. In the other limit, if its carbon can also become graphite with no barrier, which may be too easy, the precursor alone still stops up to 650 °C in rev-vdW-DF2. Other residues, or fragments that don't reach bare C, can still shut the face, so that is no sign of stability either."}, {"member": "Co(tmeda)Cl2", "note": "With shared crowding, 548 K. Any metal from the precursor by itself grows at this compound face's rates, though it would soon cover the face, so such growth may be false. As the precursor lands, a ligand already lets go of much of its hold on the metal, so its binding includes that, and its first barriers aren't those of the whole molecule. Whether a search finds such a form is partly chance, and can make similar precursors' binding differ by over 2 eV. The precursor's carbon has no sink in the model's main runs, so any that stays shuts the face, and limits the growth by assumption. A lack of deposition by the precursor alone, or a window's upper end, is therefore no sign that it's stable. In the other limit, if its carbon can also become graphite with no barrier, which may be too easy, the precursor alone first goes on depositing at 450 °C in rev-vdW-DF2. Only bare C atoms and chains become graphite, so any other fragments can jam the face, and delay that by over 100 K. In rev-vdW-DF2 at 200 to 400 °C a dose converts or removes nearly all of the main solid in the one layer within reach, so with a deeper reach it might go on. Near or below the simulated amounts of Cl*, DFT's layers rebuild the face or react, so their saturation is unsure, and a real face may go on reacting.", "rev-vdW-DF2": 473.0, "r²SCAN+rVV10": 523.0, "optB88-vdW": 448.0, "RPBE": 748.0}, {"member": "Co2(CO)8", "note": "None up to 923 K in rev-vdW-DF2, r²SCAN+rVV10, optB88-vdW and RPBE. The cycles already deposit from 523 K in rev-vdW-DF2 (solid SiC) and 523 K in optB88-vdW (solid SiC), and only the favouring of that solid keeps this from counting. How much of it would form wasn't calculated. Any metal from the precursor by itself grows at this compound face's rates, though it would soon cover the face, so such growth may be false. The precursor's carbon has no sink in the model's main runs, so any that stays shuts the face, and limits the growth by assumption. A lack of deposition by the precursor alone, or a window's upper end, is therefore no sign that it's stable. In the other limit, if its carbon can also become graphite with no barrier, which may be too easy, the precursor alone first goes on depositing at 275 °C in rev-vdW-DF2. Only bare C atoms and chains become graphite, so any other fragments can jam the face, and delay that by over 100 K. CoCl2 leaves as fast as its vapour pressure in the model allows at 275 to 350 °C in r²SCAN+rVV10. That rate is an upper bound, and the pressure can be several powers of ten off, so any etching, onset or end of growth there is unsure. In rev-vdW-DF2 at 375 °C a dose converts or removes nearly all of the main solid in the one layer within reach, so with a deeper reach it might go on."}, {"member": "CoCl2", "note": "None up to 923 K in RPBE. With shared crowding, 573 K. At 250 °C rev-vdW-DF2 favours solid CoCl2 after CoCl2, by 0.08 eV an atom. The model keeps such atoms on top, for another dose to remove, so a real film may be less pure, or that solid. For this halide the functionals may err downhill. rev-vdW-DF2's enthalpy of 1/2 [CoCl2]2(g) → Co(s) + Cl2(g) at 25 °C is 0.99 eV, 40% under ωB97M-V's 1.66 (which uses the metal's measured sublimation), and optB88-vdW's is near it. So their growth, above all by the precursor alone, may be false or begin too cold. Any metal from the precursor by itself grows at this compound face's rates, though it would soon cover the face, so such growth may be false. In rev-vdW-DF2 CoCl2's dose is over 10,000 times its vapour pressure at 50 to 225 °C, so it would probably just condense there. The model doesn't let it, so any growth there may be false. At 225 °C in optB88-vdW the cycles don't settle, but swing, and their mean is given. Such swings need the model's uniform layer, and may not be real. In rev-vdW-DF2 at 200 to 400 °C a dose converts or removes nearly all of the main solid in the one layer within reach, so with a deeper reach it might go on. Near or below the simulated amounts of Cl*, DFT's layers rebuild the face or react, so their saturation is unsure, and a real face may go on reacting.", "rev-vdW-DF2": 498.0, "r²SCAN+rVV10": 573.0, "optB88-vdW": 498.0}, {"member": "CoCp(CO)2", "note": "None up to 923 K in rev-vdW-DF2, r²SCAN+rVV10, optB88-vdW and RPBE. How much of it would form wasn't calculated. Any metal from the precursor by itself grows at this compound face's rates, though it would soon cover the face, so such growth may be false. The precursor's carbon has no sink in the model's main runs, so any that stays shuts the face, and limits the growth by assumption. A lack of deposition by the precursor alone, or a window's upper end, is therefore no sign that it's stable. In the other limit, if its carbon can also become graphite with no barrier, which may be too easy, the precursor alone first goes on depositing at 375 °C in rev-vdW-DF2. Only bare C atoms and chains become graphite, so any other fragments can jam the face, and delay that by over 100 K. "}, {"member": "CoH(PF3)4", "note": "None up to 923 K in r²SCAN+rVV10 and RPBE. With shared crowding, none. Any metal from the precursor by itself grows at this compound face's rates, though it would soon cover the face, so such growth may be false. Growth counts as self-limited at 425 to 600 °C in optB88-vdW, though it's unlimited at a lower temperature. Only thresholds tell the two apart, so it may still rise in step with the dose.", "rev-vdW-DF2": 798.0, "optB88-vdW": 573.0}], "agreement": {"margin": 25.0, "all methods but RPBE": {"on_each_member's_sign": {"agree": 4, "disagree": 0}, "on_each_pair's_order": {"agree": 4, "disagree": 0, "too_close_to_tell": 2}}, "all methods": {"on_each_member's_sign": {"agree": 4, "disagree": 0}, "on_each_pair's_order": {"agree": 4, "disagree": 0, "too_close_to_tell": 2}}, "rev-vdW-DF2 against optB88-vdW": {"on_each_member's_sign": {"agree": 4, "disagree": 0}, "on_each_pair's_order": {"agree": 4, "disagree": 0, "too_close_to_tell": 2}, "mean_difference": 62.5, "mean_absolute_difference_as_percent_of_the_mean_size": 12.0, "mean_absolute_difference_in_changes_between_members_as_percent_of_their_mean_size": 155.6}, "r²SCAN+rVV10 against optB88-vdW": {"on_each_member's_sign": {"agree": 2, "disagree": 0}, "on_each_pair's_order": {"agree": 1, "disagree": 0}, "mean_difference": 75.0, "mean_absolute_difference_as_percent_of_the_mean_size": 15.9, "mean_absolute_difference_in_changes_between_members_as_percent_of_their_mean_size": 0.0}}}, {"quantity": "the lowest temperature at which the precursor by itself goes on depositing its metal, or a carbide, nitride, oxide or phosphide of it, in K", "methods_and_checks": ["Our own mean-field simulations of thermal ALD on one face of the film, every 25 °C from 50 to 650 °C, with rate constants from plane-wave DFT: rev-vdW-DF2's structures and vibrations, and each functional's single points. Doses are 10 Pa of the precursor for 2 s and 100 Pa of each co-reactant for 10 s. optB88-vdW is close kin to rev-vdW-DF2, and RPBE has no dispersion, which can give a molecule a false barrier to landing. The model has only the film's own surface and buries free carbon only where a quantity says so, so it can miss the decomposition that ends a real window. It assumes that by-products never return, so that an uphill cycle can run, that a dose of Si or B limits itself, and that just one layer of a compound film can react in a cycle, and mixes freely. It also assumes that H and a co-reactant's own species don't crowd the precursor's, though in DFT's layers they do. Many windows rest on that, so a note gives rev-vdW-DF2's value with shared crowding where it differs. Each cycle has its own list of steps, whose choice can change a carbon-bearing precursor's growth hundreds of times, and decide whether there is any. A full layer can jam, since a step's products need their whole size in it, which can give a false lack of growth. Growth can be very sensitive to those sizes: making one residue 7% smaller cut one cycle's a hundredfold, and giving fragments that differ only in H their own sizes, in place of one, moved some onsets by over 200 K, in several functionals alike. Growth counts as the film's where it's near its composition, the precursor doesn't go on depositing with its residues, and no one foreign solid stays favoured, with over one atom a nm² of its foreign elements on the face, through all the doses (in unlimited growth, the precursor's) of the last cycle, or of most of the last ones where they swing. One usually is after some dose, so a real film may be impure. Growth doesn't count as self-limited where a longer dose of the precursor, or of a co-reactant with Al or Zn, was found to raise the deposit steeply, to several layers. All four functionals put every checked deposition from a halide, a carbonyl or RuO4 too far uphill, by about half of its enthalpy's mean size, so a lack of growth, or etching, may be false even where they agree. This model missed our pass mark against published processes (70% of each outcome right, and temperatures within 50 K, better than guessing their median and 75% in order). So did an earlier version, whose cases guided its changes. It ran at its own doses, on flat faces, and is fitted to no case, but wasn't built blind to any. Growth counted, self-limited or not, at any temperature that the paper tried, unless one foreign solid stayed favoured. The figures are rev-vdW-DF2's. Its new cases are too few for a pass. Of 6 processes that grew the metal, it grew it in 3, but all of those are just old cases with one more dose. In 6 that grew an oxide or a nitride, it grew no metal, but nothing else either. For 7 precursors, its temperatures of decomposition were a mean 219 K from the published ones (42% of the absolute temperature; +162 K with its sign), or 120 K (23%; +40 K) if their carbon can become graphite, against 85 K for guessing their median. Many of the published ones are only upper bounds, and one is disputed. On the old cases, which are no test of the changes, it grew the metal in 19 of the 24 that did (RPBE in 4, and rev-vdW-DF2 in 2 if every adsorbate crowds every other), and wrongly in 3 of the 11 that didn't. It was off by 78 K (16%; +58 K) in 18 lowest reported temperatures of growth, against 47 K for guessing, and by 267 K (50%; +255 K) in 8 of decomposition, or 126 K (24%; +37 K) with graphite, against 86 K. Temperatures outside 50 to 650 °C count as those ends, and without graphite 9 of the 15 precursors didn't decompose below 650 °C. Most of the processes that grew the metal burn the ligands of Ru, Rh or Ir, and none confirms the model's growth from a chloride, or of a silicide or an aluminide. The model also missed our pass mark on published processes for Co, Cu, Ni, Pt, W and four nitrides, with no silicide or aluminide among them. They were listed beforehand, but the model was then changed after runs on closely related cycles, and a few weren't calculated. In rev-vdW-DF2 it grew the metal in 13 of 15 that did (7 if every adsorbate crowds every other, and 4 in RPBE), though two of those were only a Cu precursor's own decomposition. The count stayed at 13 until more of nitrogen's steps were added, which made it 14, but that came after these results had been seen, so the gain is no test. It grew the metal in just 2 of 12 more that had been set aside as poorer tests. It grew a conducting nitride in 2 of 10 that did, and only from 450 °C. Of 28 that gave an oxide, another nitride or nothing, it wrongly grew the conductor in 11 (4 with that crowding), and nothing in 14. With O₂ or O₃ as the only co-reactant, all 12 processes of Co, Cu, Ni and W really gave oxides, but it gave the metal in 7. It was off by a mean 122 K (23% of the absolute temperature; +89 K with its sign) in 11 lowest reported temperatures of growth, most of all on the nitrides, against 79 K for guessing their median. In 11 temperatures of decomposition, many only bounds and none on Cu or Ni, it was off by 264 K (51%; +264 K), or 135 K (26%; +84 K) with graphite, against 66 K. Those figures count as 650 °C the 2 that didn't grow below that, and the 7 that didn't decompose (1 with graphite)."], "members": [{"member": "Co(CH2CHCH2)(CO)3", "note": "No temperature can be given in RPBE. With shared crowding, 548 K. Any metal from the precursor by itself grows at this compound face's rates, though it would soon cover the face, so such growth may be false. The precursor's carbon has no sink in the model's main runs, so any that stays shuts the face, and limits the growth by assumption. A lack of deposition by the precursor alone, or a window's upper end, is therefore no sign that it's stable. In the other limit, if its carbon can also become graphite with no barrier, which may be too easy, the precursor alone first goes on depositing at 250 °C in rev-vdW-DF2. Only bare C atoms and chains become graphite, so any other fragments can jam the face, and delay that by over 100 K.", "rev-vdW-DF2": 523.0, "r²SCAN+rVV10": 498.0, "optB88-vdW": 573.0}, {"member": "Co(CO)3(NO)", "note": "No temperature can be given in rev-vdW-DF2, r²SCAN+rVV10, optB88-vdW and RPBE. The precursor's carbon has no sink in the model's main runs, so any that stays shuts the face, and limits the growth by assumption. A lack of deposition by the precursor alone, or a window's upper end, is therefore no sign that it's stable. In the other limit, if its carbon can also become graphite with no barrier, which may be too easy, the precursor alone still stops up to 650 °C in rev-vdW-DF2. Other residues, or fragments that don't reach bare C, can still shut the face, so that is no sign of stability either. Near or below the simulated amounts of O*, DFT's layers rebuild the face or react, so their saturation is unsure, and a real face may go on reacting."}, {"member": "Co(EtCp)2", "note": "No temperature can be given in RPBE. With shared crowding, 698 K. Any metal from the precursor by itself grows at this compound face's rates, though it would soon cover the face, so such growth may be false. The precursor's carbon has no sink in the model's main runs, so any that stays shuts the face, and limits the growth by assumption. A lack of deposition by the precursor alone, or a window's upper end, is therefore no sign that it's stable. In the other limit, if its carbon can also become graphite with no barrier, which may be too easy, the precursor alone first goes on depositing at 350 °C in rev-vdW-DF2. Only bare C atoms and chains become graphite, so any other fragments can jam the face, and delay that by over 100 K.", "r²SCAN+rVV10": 873.0, "optB88-vdW": 648.0}, {"member": "Co(Me-amd)2", "note": "With shared crowding, 573 K. Any metal from the precursor by itself grows at this compound face's rates, though it would soon cover the face, so such growth may be false. As the precursor lands, a ligand already lets go of much of its hold on the metal, so its binding includes that, and its first barriers aren't those of the whole molecule. Whether a search finds such a form is partly chance, and can make similar precursors' binding differ by over 2 eV. The precursor's carbon has no sink in the model's main runs, so any that stays shuts the face, and limits the growth by assumption. A lack of deposition by the precursor alone, or a window's upper end, is therefore no sign that it's stable. In the other limit, if its carbon can also become graphite with no barrier, which may be too easy, the precursor alone first goes on depositing at 250 °C in rev-vdW-DF2. Only bare C atoms and chains become graphite, so any other fragments can jam the face, and delay that by over 100 K. Each functional takes free Co(Me-amd)2 at its own lowest spin, with 1 unpaired electron in rev-vdW-DF2, but 3 in r²SCAN+rVV10. On the face they all began from rev-vdW-DF2's spin, so one that favours another may bind it too weakly, by up to several tenths of an eV.", "rev-vdW-DF2": 523.0, "r²SCAN+rVV10": 448.0, "optB88-vdW": 548.0, "RPBE": 748.0}, {"member": "Co(acac)2", "note": "No temperature can be given in RPBE. With shared crowding, 773 K. Any metal from the precursor by itself grows at this compound face's rates, though it would soon cover the face, so such growth may be false. The precursor's carbon has no sink in the model's main runs, so any that stays shuts the face, and limits the growth by assumption. A lack of deposition by the precursor alone, or a window's upper end, is therefore no sign that it's stable. In the other limit, if its carbon can also become graphite with no barrier, which may be too easy, the precursor alone still stops up to 650 °C in rev-vdW-DF2. Other residues, or fragments that don't reach bare C, can still shut the face, so that is no sign of stability either. Each functional takes free Co(acac)2 at its own lowest spin, with 1 unpaired electron in rev-vdW-DF2, but 3 in r²SCAN+rVV10. On the face they all began from rev-vdW-DF2's spin, so one that favours another may bind it too weakly, by up to several tenths of an eV. Near or below the simulated amounts of O*, DFT's layers rebuild the face or react, so their saturation is unsure, and a real face may go on reacting.", "rev-vdW-DF2": 748.0, "r²SCAN+rVV10": 823.0, "optB88-vdW": 798.0}, {"member": "Co(acac)3", "note": "No temperature can be given in rev-vdW-DF2, r²SCAN+rVV10 and RPBE. Any metal from the precursor by itself grows at this compound face's rates, though it would soon cover the face, so such growth may be false. The precursor's carbon has no sink in the model's main runs, so any that stays shuts the face, and limits the growth by assumption. A lack of deposition by the precursor alone, or a window's upper end, is therefore no sign that it's stable. In the other limit, if its carbon can also become graphite with no barrier, which may be too easy, the precursor alone still stops up to 650 °C in rev-vdW-DF2. Other residues, or fragments that don't reach bare C, can still shut the face, so that is no sign of stability either.", "optB88-vdW": 798.0}, {"member": "Co(iPr-amd)2", "note": "No temperature can be given in RPBE. Any metal from the precursor by itself grows at this compound face's rates, though it would soon cover the face, so such growth may be false. As the precursor lands, a ligand already lets go of much of its hold on the metal, so its binding includes that, and its first barriers aren't those of the whole molecule. Whether a search finds such a form is partly chance, and can make similar precursors' binding differ by over 2 eV. The precursor's carbon has no sink in the model's main runs, so any that stays shuts the face, and limits the growth by assumption. A lack of deposition by the precursor alone, or a window's upper end, is therefore no sign that it's stable. In the other limit, if its carbon can also become graphite with no barrier, which may be too easy, the precursor alone first goes on depositing at 250 °C in rev-vdW-DF2. Only bare C atoms and chains become graphite, so any other fragments can jam the face, and delay that by over 100 K. Each functional takes free Co(iPr-amd)2 at its own lowest spin, with 1 unpaired electron in rev-vdW-DF2, but 3 in r²SCAN+rVV10 and 3 in RPBE. On the face they all began from rev-vdW-DF2's spin, so one that favours another may bind it too weakly, by up to several tenths of an eV. Near or below the simulated amounts of N*, DFT's layers rebuild the face or react, so their saturation is unsure, and a real face may go on reacting.", "rev-vdW-DF2": 523.0, "optB88-vdW": 548.0}, {"member": "Co(iPr-dad)2", "note": "No temperature can be given in rev-vdW-DF2, r²SCAN+rVV10 and RPBE. Any metal from the precursor by itself grows at this compound face's rates, though it would soon cover the face, so such growth may be false. The precursor's carbon has no sink in the model's main runs, so any that stays shuts the face, and limits the growth by assumption. A lack of deposition by the precursor alone, or a window's upper end, is therefore no sign that it's stable. In the other limit, if its carbon can also become graphite with no barrier, which may be too easy, the precursor alone still stops up to 650 °C in rev-vdW-DF2. Other residues, or fragments that don't reach bare C, can still shut the face, so that is no sign of stability either.", "optB88-vdW": 848.0}, {"member": "Co(tmeda)Cl2", "note": "No temperature can be given in rev-vdW-DF2, optB88-vdW and RPBE. With shared crowding, 773 K. Any metal from the precursor by itself grows at this compound face's rates, though it would soon cover the face, so such growth may be false. As the precursor lands, a ligand already lets go of much of its hold on the metal, so its binding includes that, and its first barriers aren't those of the whole molecule. Whether a search finds such a form is partly chance, and can make similar precursors' binding differ by over 2 eV. The precursor's carbon has no sink in the model's main runs, so any that stays shuts the face, and limits the growth by assumption. A lack of deposition by the precursor alone, or a window's upper end, is therefore no sign that it's stable. In the other limit, if its carbon can also become graphite with no barrier, which may be too easy, the precursor alone first goes on depositing at 450 °C in rev-vdW-DF2. Only bare C atoms and chains become graphite, so any other fragments can jam the face, and delay that by over 100 K. Near or below the simulated amounts of Cl*, DFT's layers rebuild the face or react, so their saturation is unsure, and a real face may go on reacting.", "r²SCAN+rVV10": 748.0}, {"member": "Co2(CO)8", "note": "Any metal from the precursor by itself grows at this compound face's rates, though it would soon cover the face, so such growth may be false. The precursor's carbon has no sink in the model's main runs, so any that stays shuts the face, and limits the growth by assumption. A lack of deposition by the precursor alone, or a window's upper end, is therefore no sign that it's stable. In the other limit, if its carbon can also become graphite with no barrier, which may be too easy, the precursor alone first goes on depositing at 275 °C in rev-vdW-DF2. Only bare C atoms and chains become graphite, so any other fragments can jam the face, and delay that by over 100 K.", "rev-vdW-DF2": 548.0, "r²SCAN+rVV10": 473.0, "optB88-vdW": 548.0, "RPBE": 548.0}, {"member": "CoCl2", "note": "None up to 923 K in r²SCAN+rVV10 and RPBE. For this halide the functionals may err downhill. rev-vdW-DF2's enthalpy of 1/2 [CoCl2]2(g) → Co(s) + Cl2(g) at 25 °C is 0.99 eV, 40% under ωB97M-V's 1.66 (which uses the metal's measured sublimation), and optB88-vdW's is near it. So their growth, above all by the precursor alone, may be false or begin too cold. Any metal from the precursor by itself grows at this compound face's rates, though it would soon cover the face, so such growth may be false. In rev-vdW-DF2 CoCl2's dose is over 10,000 times its vapour pressure at 50 to 225 °C, so it would probably just condense there. The model doesn't let it, so any growth there may be false. Near or below the simulated amounts of Cl*, DFT's layers rebuild the face or react, so their saturation is unsure, and a real face may go on reacting.", "rev-vdW-DF2": 523.0}, {"member": "CoCp(CO)2", "note": "No temperature can be given in RPBE. Any metal from the precursor by itself grows at this compound face's rates, though it would soon cover the face, so such growth may be false. The precursor's carbon has no sink in the model's main runs, so any that stays shuts the face, and limits the growth by assumption. A lack of deposition by the precursor alone, or a window's upper end, is therefore no sign that it's stable. In the other limit, if its carbon can also become graphite with no barrier, which may be too easy, the precursor alone first goes on depositing at 375 °C in rev-vdW-DF2. Only bare C atoms and chains become graphite, so any other fragments can jam the face, and delay that by over 100 K.", "rev-vdW-DF2": 823.0, "r²SCAN+rVV10": 798.0, "optB88-vdW": 848.0}, {"member": "CoH(PF3)4", "note": "None up to 923 K in r²SCAN+rVV10 and RPBE. With shared crowding, none. Any metal from the precursor by itself grows at this compound face's rates, though it would soon cover the face, so such growth may be false.", "rev-vdW-DF2": 873.0}]}, {"quantity": "the lowest temperature at which one dose of the precursor by itself leaves a C atom a nm² in broken ligands, in K", "methods_and_checks": ["Our own mean-field simulations of thermal ALD on one face of the film, every 25 °C from 50 to 650 °C, with rate constants from plane-wave DFT: rev-vdW-DF2's structures and vibrations, and each functional's single points. Doses are 10 Pa of the precursor for 2 s and 100 Pa of each co-reactant for 10 s. optB88-vdW is close kin to rev-vdW-DF2, and RPBE has no dispersion, which can give a molecule a false barrier to landing. The model has only the film's own surface and buries free carbon only where a quantity says so, so it can miss the decomposition that ends a real window. It assumes that by-products never return, so that an uphill cycle can run, that a dose of Si or B limits itself, and that just one layer of a compound film can react in a cycle, and mixes freely. It also assumes that H and a co-reactant's own species don't crowd the precursor's, though in DFT's layers they do. Many windows rest on that, so a note gives rev-vdW-DF2's value with shared crowding where it differs. Each cycle has its own list of steps, whose choice can change a carbon-bearing precursor's growth hundreds of times, and decide whether there is any. A full layer can jam, since a step's products need their whole size in it, which can give a false lack of growth. Growth can be very sensitive to those sizes: making one residue 7% smaller cut one cycle's a hundredfold, and giving fragments that differ only in H their own sizes, in place of one, moved some onsets by over 200 K, in several functionals alike. Growth counts as the film's where it's near its composition, the precursor doesn't go on depositing with its residues, and no one foreign solid stays favoured, with over one atom a nm² of its foreign elements on the face, through all the doses (in unlimited growth, the precursor's) of the last cycle, or of most of the last ones where they swing. One usually is after some dose, so a real film may be impure. Growth doesn't count as self-limited where a longer dose of the precursor, or of a co-reactant with Al or Zn, was found to raise the deposit steeply, to several layers. All four functionals put every checked deposition from a halide, a carbonyl or RuO4 too far uphill, by about half of its enthalpy's mean size, so a lack of growth, or etching, may be false even where they agree. This model missed our pass mark against published processes (70% of each outcome right, and temperatures within 50 K, better than guessing their median and 75% in order). So did an earlier version, whose cases guided its changes. It ran at its own doses, on flat faces, and is fitted to no case, but wasn't built blind to any. Growth counted, self-limited or not, at any temperature that the paper tried, unless one foreign solid stayed favoured. The figures are rev-vdW-DF2's. Its new cases are too few for a pass. Of 6 processes that grew the metal, it grew it in 3, but all of those are just old cases with one more dose. In 6 that grew an oxide or a nitride, it grew no metal, but nothing else either. For 7 precursors, its temperatures of decomposition were a mean 219 K from the published ones (42% of the absolute temperature; +162 K with its sign), or 120 K (23%; +40 K) if their carbon can become graphite, against 85 K for guessing their median. Many of the published ones are only upper bounds, and one is disputed. On the old cases, which are no test of the changes, it grew the metal in 19 of the 24 that did (RPBE in 4, and rev-vdW-DF2 in 2 if every adsorbate crowds every other), and wrongly in 3 of the 11 that didn't. It was off by 78 K (16%; +58 K) in 18 lowest reported temperatures of growth, against 47 K for guessing, and by 267 K (50%; +255 K) in 8 of decomposition, or 126 K (24%; +37 K) with graphite, against 86 K. Temperatures outside 50 to 650 °C count as those ends, and without graphite 9 of the 15 precursors didn't decompose below 650 °C. Most of the processes that grew the metal burn the ligands of Ru, Rh or Ir, and none confirms the model's growth from a chloride, or of a silicide or an aluminide. The model also missed our pass mark on published processes for Co, Cu, Ni, Pt, W and four nitrides, with no silicide or aluminide among them. They were listed beforehand, but the model was then changed after runs on closely related cycles, and a few weren't calculated. In rev-vdW-DF2 it grew the metal in 13 of 15 that did (7 if every adsorbate crowds every other, and 4 in RPBE), though two of those were only a Cu precursor's own decomposition. The count stayed at 13 until more of nitrogen's steps were added, which made it 14, but that came after these results had been seen, so the gain is no test. It grew the metal in just 2 of 12 more that had been set aside as poorer tests. It grew a conducting nitride in 2 of 10 that did, and only from 450 °C. Of 28 that gave an oxide, another nitride or nothing, it wrongly grew the conductor in 11 (4 with that crowding), and nothing in 14. With O₂ or O₃ as the only co-reactant, all 12 processes of Co, Cu, Ni and W really gave oxides, but it gave the metal in 7. It was off by a mean 122 K (23% of the absolute temperature; +89 K with its sign) in 11 lowest reported temperatures of growth, most of all on the nitrides, against 79 K for guessing their median. In 11 temperatures of decomposition, many only bounds and none on Cu or Ni, it was off by 264 K (51%; +264 K), or 135 K (26%; +84 K) with graphite, against 66 K. Those figures count as 650 °C the 2 that didn't grow below that, and the 7 that didn't decompose (1 with graphite)."], "members": [{"member": "Co(CH2CHCH2)(CO)3", "note": "None up to 923 K in RPBE. Perhaps lower in rev-vdW-DF2, r²SCAN+rVV10 and optB88-vdW. Any metal from the precursor by itself grows at this compound face's rates, though it would soon cover the face, so such growth may be false. The precursor's carbon has no sink in the model's main runs, so any that stays shuts the face, and limits the growth by assumption. A lack of deposition by the precursor alone, or a window's upper end, is therefore no sign that it's stable. In the other limit, if its carbon can also become graphite with no barrier, which may be too easy, the precursor alone first goes on depositing at 250 °C in rev-vdW-DF2. Only bare C atoms and chains become graphite, so any other fragments can jam the face, and delay that by over 100 K.", "rev-vdW-DF2": 323.0, "optB88-vdW": 323.0}, {"member": "Co(CO)3(NO)", "note": "None up to 923 K in rev-vdW-DF2, r²SCAN+rVV10, optB88-vdW and RPBE. The precursor's carbon has no sink in the model's main runs, so any that stays shuts the face, and limits the growth by assumption. A lack of deposition by the precursor alone, or a window's upper end, is therefore no sign that it's stable. In the other limit, if its carbon can also become graphite with no barrier, which may be too easy, the precursor alone still stops up to 650 °C in rev-vdW-DF2. Other residues, or fragments that don't reach bare C, can still shut the face, so that is no sign of stability either. Near or below the simulated amounts of O*, DFT's layers rebuild the face or react, so their saturation is unsure, and a real face may go on reacting."}, {"member": "Co(EtCp)2", "note": "None up to 923 K in RPBE. Any metal from the precursor by itself grows at this compound face's rates, though it would soon cover the face, so such growth may be false. The precursor's carbon has no sink in the model's main runs, so any that stays shuts the face, and limits the growth by assumption. A lack of deposition by the precursor alone, or a window's upper end, is therefore no sign that it's stable. In the other limit, if its carbon can also become graphite with no barrier, which may be too easy, the precursor alone first goes on depositing at 350 °C in rev-vdW-DF2. Only bare C atoms and chains become graphite, so any other fragments can jam the face, and delay that by over 100 K.", "rev-vdW-DF2": 398.0, "optB88-vdW": 423.0}, {"member": "Co(Me-amd)2", "note": "Perhaps lower in rev-vdW-DF2, r²SCAN+rVV10, optB88-vdW and RPBE. With shared crowding, 398 K. Any metal from the precursor by itself grows at this compound face's rates, though it would soon cover the face, so such growth may be false. As the precursor lands, a ligand already lets go of much of its hold on the metal, so its binding includes that, and its first barriers aren't those of the whole molecule. Whether a search finds such a form is partly chance, and can make similar precursors' binding differ by over 2 eV. The precursor's carbon has no sink in the model's main runs, so any that stays shuts the face, and limits the growth by assumption. A lack of deposition by the precursor alone, or a window's upper end, is therefore no sign that it's stable. In the other limit, if its carbon can also become graphite with no barrier, which may be too easy, the precursor alone first goes on depositing at 250 °C in rev-vdW-DF2. Only bare C atoms and chains become graphite, so any other fragments can jam the face, and delay that by over 100 K. Each functional takes free Co(Me-amd)2 at its own lowest spin, with 1 unpaired electron in rev-vdW-DF2, but 3 in r²SCAN+rVV10. On the face they all began from rev-vdW-DF2's spin, so one that favours another may bind it too weakly, by up to several tenths of an eV.", "rev-vdW-DF2": 323.0, "optB88-vdW": 323.0, "RPBE": 323.0}, {"member": "Co(acac)2", "note": "None up to 923 K in RPBE. Perhaps lower in rev-vdW-DF2, r²SCAN+rVV10 and optB88-vdW. Any metal from the precursor by itself grows at this compound face's rates, though it would soon cover the face, so such growth may be false. The precursor's carbon has no sink in the model's main runs, so any that stays shuts the face, and limits the growth by assumption. A lack of deposition by the precursor alone, or a window's upper end, is therefore no sign that it's stable. In the other limit, if its carbon can also become graphite with no barrier, which may be too easy, the precursor alone still stops up to 650 °C in rev-vdW-DF2. Other residues, or fragments that don't reach bare C, can still shut the face, so that is no sign of stability either. Each functional takes free Co(acac)2 at its own lowest spin, with 1 unpaired electron in rev-vdW-DF2, but 3 in r²SCAN+rVV10. On the face they all began from rev-vdW-DF2's spin, so one that favours another may bind it too weakly, by up to several tenths of an eV. Near or below the simulated amounts of O*, DFT's layers rebuild the face or react, so their saturation is unsure, and a real face may go on reacting.", "rev-vdW-DF2": 323.0, "optB88-vdW": 323.0}, {"member": "Co(acac)3", "note": "None up to 923 K in RPBE. Perhaps lower in rev-vdW-DF2, r²SCAN+rVV10 and optB88-vdW. Any metal from the precursor by itself grows at this compound face's rates, though it would soon cover the face, so such growth may be false. The precursor's carbon has no sink in the model's main runs, so any that stays shuts the face, and limits the growth by assumption. A lack of deposition by the precursor alone, or a window's upper end, is therefore no sign that it's stable. In the other limit, if its carbon can also become graphite with no barrier, which may be too easy, the precursor alone still stops up to 650 °C in rev-vdW-DF2. Other residues, or fragments that don't reach bare C, can still shut the face, so that is no sign of stability either.", "rev-vdW-DF2": 323.0, "optB88-vdW": 323.0}, {"member": "Co(iPr-amd)2", "note": "None up to 923 K in RPBE. Perhaps lower in rev-vdW-DF2, r²SCAN+rVV10 and optB88-vdW. Any metal from the precursor by itself grows at this compound face's rates, though it would soon cover the face, so such growth may be false. As the precursor lands, a ligand already lets go of much of its hold on the metal, so its binding includes that, and its first barriers aren't those of the whole molecule. Whether a search finds such a form is partly chance, and can make similar precursors' binding differ by over 2 eV. The precursor's carbon has no sink in the model's main runs, so any that stays shuts the face, and limits the growth by assumption. A lack of deposition by the precursor alone, or a window's upper end, is therefore no sign that it's stable. In the other limit, if its carbon can also become graphite with no barrier, which may be too easy, the precursor alone first goes on depositing at 250 °C in rev-vdW-DF2. Only bare C atoms and chains become graphite, so any other fragments can jam the face, and delay that by over 100 K. Each functional takes free Co(iPr-amd)2 at its own lowest spin, with 1 unpaired electron in rev-vdW-DF2, but 3 in r²SCAN+rVV10 and 3 in RPBE. On the face they all began from rev-vdW-DF2's spin, so one that favours another may bind it too weakly, by up to several tenths of an eV. Near or below the simulated amounts of N*, DFT's layers rebuild the face or react, so their saturation is unsure, and a real face may go on reacting.", "rev-vdW-DF2": 323.0, "optB88-vdW": 323.0}, {"member": "Co(iPr-dad)2", "note": "None up to 923 K in RPBE. Perhaps lower in rev-vdW-DF2, r²SCAN+rVV10 and optB88-vdW. Any metal from the precursor by itself grows at this compound face's rates, though it would soon cover the face, so such growth may be false. The precursor's carbon has no sink in the model's main runs, so any that stays shuts the face, and limits the growth by assumption. A lack of deposition by the precursor alone, or a window's upper end, is therefore no sign that it's stable. In the other limit, if its carbon can also become graphite with no barrier, which may be too easy, the precursor alone still stops up to 650 °C in rev-vdW-DF2. Other residues, or fragments that don't reach bare C, can still shut the face, so that is no sign of stability either.", "rev-vdW-DF2": 323.0, "optB88-vdW": 323.0}, {"member": "Co(tmeda)Cl2", "note": "None up to 923 K in r²SCAN+rVV10 and RPBE. With shared crowding, 773 K. Any metal from the precursor by itself grows at this compound face's rates, though it would soon cover the face, so such growth may be false. As the precursor lands, a ligand already lets go of much of its hold on the metal, so its binding includes that, and its first barriers aren't those of the whole molecule. Whether a search finds such a form is partly chance, and can make similar precursors' binding differ by over 2 eV. The precursor's carbon has no sink in the model's main runs, so any that stays shuts the face, and limits the growth by assumption. A lack of deposition by the precursor alone, or a window's upper end, is therefore no sign that it's stable. In the other limit, if its carbon can also become graphite with no barrier, which may be too easy, the precursor alone first goes on depositing at 450 °C in rev-vdW-DF2. Only bare C atoms and chains become graphite, so any other fragments can jam the face, and delay that by over 100 K. Near or below the simulated amounts of Cl*, DFT's layers rebuild the face or react, so their saturation is unsure, and a real face may go on reacting.", "rev-vdW-DF2": 748.0, "optB88-vdW": 823.0}, {"member": "Co2(CO)8", "note": "None up to 923 K in rev-vdW-DF2, r²SCAN+rVV10, optB88-vdW and RPBE. Any metal from the precursor by itself grows at this compound face's rates, though it would soon cover the face, so such growth may be false. The precursor's carbon has no sink in the model's main runs, so any that stays shuts the face, and limits the growth by assumption. A lack of deposition by the precursor alone, or a window's upper end, is therefore no sign that it's stable. In the other limit, if its carbon can also become graphite with no barrier, which may be too easy, the precursor alone first goes on depositing at 275 °C in rev-vdW-DF2. Only bare C atoms and chains become graphite, so any other fragments can jam the face, and delay that by over 100 K."}, {"member": "CoCp(CO)2", "note": "None up to 923 K in RPBE. Perhaps lower in rev-vdW-DF2, r²SCAN+rVV10 and optB88-vdW. Any metal from the precursor by itself grows at this compound face's rates, though it would soon cover the face, so such growth may be false. The precursor's carbon has no sink in the model's main runs, so any that stays shuts the face, and limits the growth by assumption. A lack of deposition by the precursor alone, or a window's upper end, is therefore no sign that it's stable. In the other limit, if its carbon can also become graphite with no barrier, which may be too easy, the precursor alone first goes on depositing at 375 °C in rev-vdW-DF2. Only bare C atoms and chains become graphite, so any other fragments can jam the face, and delay that by over 100 K.", "rev-vdW-DF2": 323.0, "optB88-vdW": 323.0}]}, {"quantity": "the lowest temperature at which the precursor by itself goes on depositing if its carbon can also become graphite with no barrier, in K", "methods_and_checks": ["Our own mean-field simulations of thermal ALD on one face of the film, every 25 °C from 50 to 650 °C, with rate constants from plane-wave DFT: rev-vdW-DF2's structures and vibrations, and each functional's single points. Doses are 10 Pa of the precursor for 2 s and 100 Pa of each co-reactant for 10 s. optB88-vdW is close kin to rev-vdW-DF2, and RPBE has no dispersion, which can give a molecule a false barrier to landing. The model has only the film's own surface and buries free carbon only where a quantity says so, so it can miss the decomposition that ends a real window. It assumes that by-products never return, so that an uphill cycle can run, that a dose of Si or B limits itself, and that just one layer of a compound film can react in a cycle, and mixes freely. It also assumes that H and a co-reactant's own species don't crowd the precursor's, though in DFT's layers they do. Many windows rest on that, so a note gives rev-vdW-DF2's value with shared crowding where it differs. Each cycle has its own list of steps, whose choice can change a carbon-bearing precursor's growth hundreds of times, and decide whether there is any. A full layer can jam, since a step's products need their whole size in it, which can give a false lack of growth. Growth can be very sensitive to those sizes: making one residue 7% smaller cut one cycle's a hundredfold, and giving fragments that differ only in H their own sizes, in place of one, moved some onsets by over 200 K, in several functionals alike. Growth counts as the film's where it's near its composition, the precursor doesn't go on depositing with its residues, and no one foreign solid stays favoured, with over one atom a nm² of its foreign elements on the face, through all the doses (in unlimited growth, the precursor's) of the last cycle, or of most of the last ones where they swing. One usually is after some dose, so a real film may be impure. Growth doesn't count as self-limited where a longer dose of the precursor, or of a co-reactant with Al or Zn, was found to raise the deposit steeply, to several layers. All four functionals put every checked deposition from a halide, a carbonyl or RuO4 too far uphill, by about half of its enthalpy's mean size, so a lack of growth, or etching, may be false even where they agree. This model missed our pass mark against published processes (70% of each outcome right, and temperatures within 50 K, better than guessing their median and 75% in order). So did an earlier version, whose cases guided its changes. It ran at its own doses, on flat faces, and is fitted to no case, but wasn't built blind to any. Growth counted, self-limited or not, at any temperature that the paper tried, unless one foreign solid stayed favoured. The figures are rev-vdW-DF2's. Its new cases are too few for a pass. Of 6 processes that grew the metal, it grew it in 3, but all of those are just old cases with one more dose. In 6 that grew an oxide or a nitride, it grew no metal, but nothing else either. For 7 precursors, its temperatures of decomposition were a mean 219 K from the published ones (42% of the absolute temperature; +162 K with its sign), or 120 K (23%; +40 K) if their carbon can become graphite, against 85 K for guessing their median. Many of the published ones are only upper bounds, and one is disputed. On the old cases, which are no test of the changes, it grew the metal in 19 of the 24 that did (RPBE in 4, and rev-vdW-DF2 in 2 if every adsorbate crowds every other), and wrongly in 3 of the 11 that didn't. It was off by 78 K (16%; +58 K) in 18 lowest reported temperatures of growth, against 47 K for guessing, and by 267 K (50%; +255 K) in 8 of decomposition, or 126 K (24%; +37 K) with graphite, against 86 K. Temperatures outside 50 to 650 °C count as those ends, and without graphite 9 of the 15 precursors didn't decompose below 650 °C. Most of the processes that grew the metal burn the ligands of Ru, Rh or Ir, and none confirms the model's growth from a chloride, or of a silicide or an aluminide. The model also missed our pass mark on published processes for Co, Cu, Ni, Pt, W and four nitrides, with no silicide or aluminide among them. They were listed beforehand, but the model was then changed after runs on closely related cycles, and a few weren't calculated. In rev-vdW-DF2 it grew the metal in 13 of 15 that did (7 if every adsorbate crowds every other, and 4 in RPBE), though two of those were only a Cu precursor's own decomposition. The count stayed at 13 until more of nitrogen's steps were added, which made it 14, but that came after these results had been seen, so the gain is no test. It grew the metal in just 2 of 12 more that had been set aside as poorer tests. It grew a conducting nitride in 2 of 10 that did, and only from 450 °C. Of 28 that gave an oxide, another nitride or nothing, it wrongly grew the conductor in 11 (4 with that crowding), and nothing in 14. With O₂ or O₃ as the only co-reactant, all 12 processes of Co, Cu, Ni and W really gave oxides, but it gave the metal in 7. It was off by a mean 122 K (23% of the absolute temperature; +89 K with its sign) in 11 lowest reported temperatures of growth, most of all on the nitrides, against 79 K for guessing their median. In 11 temperatures of decomposition, many only bounds and none on Cu or Ni, it was off by 264 K (51%; +264 K), or 135 K (26%; +84 K) with graphite, against 66 K. Those figures count as 650 °C the 2 that didn't grow below that, and the 7 that didn't decompose (1 with graphite)."], "members": [{"member": "Co(CH2CHCH2)(CO)3", "note": "No temperature can be given in RPBE. With shared crowding, 548 K. Any metal from the precursor by itself grows at this compound face's rates, though it would soon cover the face, so such growth may be false. The precursor's carbon has no sink in the model's main runs, so any that stays shuts the face, and limits the growth by assumption. A lack of deposition by the precursor alone, or a window's upper end, is therefore no sign that it's stable. In the other limit, if its carbon can also become graphite with no barrier, which may be too easy, the precursor alone first goes on depositing at 250 °C in rev-vdW-DF2. Only bare C atoms and chains become graphite, so any other fragments can jam the face, and delay that by over 100 K.", "rev-vdW-DF2": 523.0, "r²SCAN+rVV10": 498.0, "optB88-vdW": 573.0}, {"member": "Co(CO)3(NO)", "note": "No temperature can be given in rev-vdW-DF2, r²SCAN+rVV10, optB88-vdW and RPBE. The precursor's carbon has no sink in the model's main runs, so any that stays shuts the face, and limits the growth by assumption. A lack of deposition by the precursor alone, or a window's upper end, is therefore no sign that it's stable. In the other limit, if its carbon can also become graphite with no barrier, which may be too easy, the precursor alone still stops up to 650 °C in rev-vdW-DF2. Other residues, or fragments that don't reach bare C, can still shut the face, so that is no sign of stability either. Near or below the simulated amounts of O*, DFT's layers rebuild the face or react, so their saturation is unsure, and a real face may go on reacting."}, {"member": "Co(EtCp)2", "note": "No temperature can be given in RPBE. With shared crowding, none. Any metal from the precursor by itself grows at this compound face's rates, though it would soon cover the face, so such growth may be false. The precursor's carbon has no sink in the model's main runs, so any that stays shuts the face, and limits the growth by assumption. A lack of deposition by the precursor alone, or a window's upper end, is therefore no sign that it's stable. In the other limit, if its carbon can also become graphite with no barrier, which may be too easy, the precursor alone first goes on depositing at 350 °C in rev-vdW-DF2. Only bare C atoms and chains become graphite, so any other fragments can jam the face, and delay that by over 100 K.", "optB88-vdW": 573.0}, {"member": "Co(Me-amd)2", "note": "With shared crowding, 573 K. Any metal from the precursor by itself grows at this compound face's rates, though it would soon cover the face, so such growth may be false. As the precursor lands, a ligand already lets go of much of its hold on the metal, so its binding includes that, and its first barriers aren't those of the whole molecule. Whether a search finds such a form is partly chance, and can make similar precursors' binding differ by over 2 eV. The precursor's carbon has no sink in the model's main runs, so any that stays shuts the face, and limits the growth by assumption. A lack of deposition by the precursor alone, or a window's upper end, is therefore no sign that it's stable. In the other limit, if its carbon can also become graphite with no barrier, which may be too easy, the precursor alone first goes on depositing at 250 °C in rev-vdW-DF2. Only bare C atoms and chains become graphite, so any other fragments can jam the face, and delay that by over 100 K. Each functional takes free Co(Me-amd)2 at its own lowest spin, with 1 unpaired electron in rev-vdW-DF2, but 3 in r²SCAN+rVV10. On the face they all began from rev-vdW-DF2's spin, so one that favours another may bind it too weakly, by up to several tenths of an eV.", "rev-vdW-DF2": 523.0, "r²SCAN+rVV10": 448.0, "optB88-vdW": 548.0, "RPBE": 748.0}, {"member": "Co(acac)2", "note": "No temperature can be given in rev-vdW-DF2, r²SCAN+rVV10, optB88-vdW and RPBE. With shared crowding, 798 K. Any metal from the precursor by itself grows at this compound face's rates, though it would soon cover the face, so such growth may be false. The precursor's carbon has no sink in the model's main runs, so any that stays shuts the face, and limits the growth by assumption. A lack of deposition by the precursor alone, or a window's upper end, is therefore no sign that it's stable. In the other limit, if its carbon can also become graphite with no barrier, which may be too easy, the precursor alone still stops up to 650 °C in rev-vdW-DF2. Other residues, or fragments that don't reach bare C, can still shut the face, so that is no sign of stability either. Each functional takes free Co(acac)2 at its own lowest spin, with 1 unpaired electron in rev-vdW-DF2, but 3 in r²SCAN+rVV10. On the face they all began from rev-vdW-DF2's spin, so one that favours another may bind it too weakly, by up to several tenths of an eV. Near or below the simulated amounts of O*, DFT's layers rebuild the face or react, so their saturation is unsure, and a real face may go on reacting."}, {"member": "Co(acac)3", "note": "No temperature can be given in rev-vdW-DF2, r²SCAN+rVV10, optB88-vdW and RPBE. Any metal from the precursor by itself grows at this compound face's rates, though it would soon cover the face, so such growth may be false. The precursor's carbon has no sink in the model's main runs, so any that stays shuts the face, and limits the growth by assumption. A lack of deposition by the precursor alone, or a window's upper end, is therefore no sign that it's stable. In the other limit, if its carbon can also become graphite with no barrier, which may be too easy, the precursor alone still stops up to 650 °C in rev-vdW-DF2. Other residues, or fragments that don't reach bare C, can still shut the face, so that is no sign of stability either."}, {"member": "Co(iPr-amd)2", "note": "No temperature can be given in RPBE. Any metal from the precursor by itself grows at this compound face's rates, though it would soon cover the face, so such growth may be false. As the precursor lands, a ligand already lets go of much of its hold on the metal, so its binding includes that, and its first barriers aren't those of the whole molecule. Whether a search finds such a form is partly chance, and can make similar precursors' binding differ by over 2 eV. The precursor's carbon has no sink in the model's main runs, so any that stays shuts the face, and limits the growth by assumption. A lack of deposition by the precursor alone, or a window's upper end, is therefore no sign that it's stable. In the other limit, if its carbon can also become graphite with no barrier, which may be too easy, the precursor alone first goes on depositing at 250 °C in rev-vdW-DF2. Only bare C atoms and chains become graphite, so any other fragments can jam the face, and delay that by over 100 K. Each functional takes free Co(iPr-amd)2 at its own lowest spin, with 1 unpaired electron in rev-vdW-DF2, but 3 in r²SCAN+rVV10 and 3 in RPBE. On the face they all began from rev-vdW-DF2's spin, so one that favours another may bind it too weakly, by up to several tenths of an eV. Near or below the simulated amounts of N*, DFT's layers rebuild the face or react, so their saturation is unsure, and a real face may go on reacting.", "rev-vdW-DF2": 523.0, "optB88-vdW": 548.0}, {"member": "Co(iPr-dad)2", "note": "No temperature can be given in rev-vdW-DF2, r²SCAN+rVV10 and RPBE. Any metal from the precursor by itself grows at this compound face's rates, though it would soon cover the face, so such growth may be false. The precursor's carbon has no sink in the model's main runs, so any that stays shuts the face, and limits the growth by assumption. A lack of deposition by the precursor alone, or a window's upper end, is therefore no sign that it's stable. In the other limit, if its carbon can also become graphite with no barrier, which may be too easy, the precursor alone still stops up to 650 °C in rev-vdW-DF2. Other residues, or fragments that don't reach bare C, can still shut the face, so that is no sign of stability either.", "optB88-vdW": 873.0}, {"member": "Co(tmeda)Cl2", "note": "Any metal from the precursor by itself grows at this compound face's rates, though it would soon cover the face, so such growth may be false. As the precursor lands, a ligand already lets go of much of its hold on the metal, so its binding includes that, and its first barriers aren't those of the whole molecule. Whether a search finds such a form is partly chance, and can make similar precursors' binding differ by over 2 eV. The precursor's carbon has no sink in the model's main runs, so any that stays shuts the face, and limits the growth by assumption. A lack of deposition by the precursor alone, or a window's upper end, is therefore no sign that it's stable. In the other limit, if its carbon can also become graphite with no barrier, which may be too easy, the precursor alone first goes on depositing at 450 °C in rev-vdW-DF2. Only bare C atoms and chains become graphite, so any other fragments can jam the face, and delay that by over 100 K. Near or below the simulated amounts of Cl*, DFT's layers rebuild the face or react, so their saturation is unsure, and a real face may go on reacting.", "r²SCAN+rVV10": 748.0, "optB88-vdW": 773.0, "RPBE": 798.0}, {"member": "Co2(CO)8", "note": "Any metal from the precursor by itself grows at this compound face's rates, though it would soon cover the face, so such growth may be false. The precursor's carbon has no sink in the model's main runs, so any that stays shuts the face, and limits the growth by assumption. A lack of deposition by the precursor alone, or a window's upper end, is therefore no sign that it's stable. In the other limit, if its carbon can also become graphite with no barrier, which may be too easy, the precursor alone first goes on depositing at 275 °C in rev-vdW-DF2. Only bare C atoms and chains become graphite, so any other fragments can jam the face, and delay that by over 100 K.", "rev-vdW-DF2": 548.0, "r²SCAN+rVV10": 473.0, "optB88-vdW": 548.0, "RPBE": 548.0}, {"member": "CoCp(CO)2", "note": "No temperature can be given in RPBE. With shared crowding, 673 K. Any metal from the precursor by itself grows at this compound face's rates, though it would soon cover the face, so such growth may be false. The precursor's carbon has no sink in the model's main runs, so any that stays shuts the face, and limits the growth by assumption. A lack of deposition by the precursor alone, or a window's upper end, is therefore no sign that it's stable. In the other limit, if its carbon can also become graphite with no barrier, which may be too easy, the precursor alone first goes on depositing at 375 °C in rev-vdW-DF2. Only bare C atoms and chains become graphite, so any other fragments can jam the face, and delay that by over 100 K.", "rev-vdW-DF2": 648.0}]}, {"quantity": "the width of the film's window of self-limited growth up to 400 °C, in K (25 for each temperature in it)", "methods_and_checks": ["Our own mean-field simulations of thermal ALD on one face of the film, every 25 °C from 50 to 650 °C, with rate constants from plane-wave DFT: rev-vdW-DF2's structures and vibrations, and each functional's single points. Doses are 10 Pa of the precursor for 2 s and 100 Pa of each co-reactant for 10 s. optB88-vdW is close kin to rev-vdW-DF2, and RPBE has no dispersion, which can give a molecule a false barrier to landing. The model has only the film's own surface and buries free carbon only where a quantity says so, so it can miss the decomposition that ends a real window. It assumes that by-products never return, so that an uphill cycle can run, that a dose of Si or B limits itself, and that just one layer of a compound film can react in a cycle, and mixes freely. It also assumes that H and a co-reactant's own species don't crowd the precursor's, though in DFT's layers they do. Many windows rest on that, so a note gives rev-vdW-DF2's value with shared crowding where it differs. Each cycle has its own list of steps, whose choice can change a carbon-bearing precursor's growth hundreds of times, and decide whether there is any. A full layer can jam, since a step's products need their whole size in it, which can give a false lack of growth. Growth can be very sensitive to those sizes: making one residue 7% smaller cut one cycle's a hundredfold, and giving fragments that differ only in H their own sizes, in place of one, moved some onsets by over 200 K, in several functionals alike. Growth counts as the film's where it's near its composition, the precursor doesn't go on depositing with its residues, and no one foreign solid stays favoured, with over one atom a nm² of its foreign elements on the face, through all the doses (in unlimited growth, the precursor's) of the last cycle, or of most of the last ones where they swing. One usually is after some dose, so a real film may be impure. Growth doesn't count as self-limited where a longer dose of the precursor, or of a co-reactant with Al or Zn, was found to raise the deposit steeply, to several layers. All four functionals put every checked deposition from a halide, a carbonyl or RuO4 too far uphill, by about half of its enthalpy's mean size, so a lack of growth, or etching, may be false even where they agree. This model missed our pass mark against published processes (70% of each outcome right, and temperatures within 50 K, better than guessing their median and 75% in order). So did an earlier version, whose cases guided its changes. It ran at its own doses, on flat faces, and is fitted to no case, but wasn't built blind to any. Growth counted, self-limited or not, at any temperature that the paper tried, unless one foreign solid stayed favoured. The figures are rev-vdW-DF2's. Its new cases are too few for a pass. Of 6 processes that grew the metal, it grew it in 3, but all of those are just old cases with one more dose. In 6 that grew an oxide or a nitride, it grew no metal, but nothing else either. For 7 precursors, its temperatures of decomposition were a mean 219 K from the published ones (42% of the absolute temperature; +162 K with its sign), or 120 K (23%; +40 K) if their carbon can become graphite, against 85 K for guessing their median. Many of the published ones are only upper bounds, and one is disputed. On the old cases, which are no test of the changes, it grew the metal in 19 of the 24 that did (RPBE in 4, and rev-vdW-DF2 in 2 if every adsorbate crowds every other), and wrongly in 3 of the 11 that didn't. It was off by 78 K (16%; +58 K) in 18 lowest reported temperatures of growth, against 47 K for guessing, and by 267 K (50%; +255 K) in 8 of decomposition, or 126 K (24%; +37 K) with graphite, against 86 K. Temperatures outside 50 to 650 °C count as those ends, and without graphite 9 of the 15 precursors didn't decompose below 650 °C. Most of the processes that grew the metal burn the ligands of Ru, Rh or Ir, and none confirms the model's growth from a chloride, or of a silicide or an aluminide. The model also missed our pass mark on published processes for Co, Cu, Ni, Pt, W and four nitrides, with no silicide or aluminide among them. They were listed beforehand, but the model was then changed after runs on closely related cycles, and a few weren't calculated. In rev-vdW-DF2 it grew the metal in 13 of 15 that did (7 if every adsorbate crowds every other, and 4 in RPBE), though two of those were only a Cu precursor's own decomposition. The count stayed at 13 until more of nitrogen's steps were added, which made it 14, but that came after these results had been seen, so the gain is no test. It grew the metal in just 2 of 12 more that had been set aside as poorer tests. It grew a conducting nitride in 2 of 10 that did, and only from 450 °C. Of 28 that gave an oxide, another nitride or nothing, it wrongly grew the conductor in 11 (4 with that crowding), and nothing in 14. With O₂ or O₃ as the only co-reactant, all 12 processes of Co, Cu, Ni and W really gave oxides, but it gave the metal in 7. It was off by a mean 122 K (23% of the absolute temperature; +89 K with its sign) in 11 lowest reported temperatures of growth, most of all on the nitrides, against 79 K for guessing their median. In 11 temperatures of decomposition, many only bounds and none on Cu or Ni, it was off by 264 K (51%; +264 K), or 135 K (26%; +84 K) with graphite, against 66 K. Those figures count as 650 °C the 2 that didn't grow below that, and the 7 that didn't decompose (1 with graphite)."], "members": [{"member": "Co(CH2CHCH2)(CO)3", "note": "With shared crowding, 50 K. Any metal from the precursor by itself grows at this compound face's rates, though it would soon cover the face, so such growth may be false. The precursor's carbon has no sink in the model's main runs, so any that stays shuts the face, and limits the growth by assumption. A lack of deposition by the precursor alone, or a window's upper end, is therefore no sign that it's stable. In the other limit, if its carbon can also become graphite with no barrier, which may be too easy, the precursor alone first goes on depositing at 250 °C in rev-vdW-DF2. Only bare C atoms and chains become graphite, so any other fragments can jam the face, and delay that by over 100 K. In rev-vdW-DF2 at 400 °C a dose converts or removes nearly all of the main solid in the one layer within reach, so with a deeper reach it might go on. Near or below the simulated amounts of Cl*, DFT's layers rebuild the face or react, so their saturation is unsure, and a real face may go on reacting.", "rev-vdW-DF2": 0.0, "r²SCAN+rVV10": 0.0, "optB88-vdW": 0.0, "RPBE": 0.0}, {"member": "Co(CO)3(NO)", "note": "The precursor's carbon has no sink in the model's main runs, so any that stays shuts the face, and limits the growth by assumption. A lack of deposition by the precursor alone, or a window's upper end, is therefore no sign that it's stable. In the other limit, if its carbon can also become graphite with no barrier, which may be too easy, the precursor alone still stops up to 650 °C in rev-vdW-DF2. Other residues, or fragments that don't reach bare C, can still shut the face, so that is no sign of stability either. Near or below the simulated amounts of O*, DFT's layers rebuild the face or react, so their saturation is unsure, and a real face may go on reacting.", "rev-vdW-DF2": 0.0, "r²SCAN+rVV10": 0.0, "optB88-vdW": 0.0, "RPBE": 0.0}, {"member": "Co(EtCp)2", "note": "Any metal from the precursor by itself grows at this compound face's rates, though it would soon cover the face, so such growth may be false. The precursor's carbon has no sink in the model's main runs, so any that stays shuts the face, and limits the growth by assumption. A lack of deposition by the precursor alone, or a window's upper end, is therefore no sign that it's stable. In the other limit, if its carbon can also become graphite with no barrier, which may be too easy, the precursor alone first goes on depositing at 350 °C in rev-vdW-DF2. Only bare C atoms and chains become graphite, so any other fragments can jam the face, and delay that by over 100 K. ", "rev-vdW-DF2": 0.0, "r²SCAN+rVV10": 0.0, "optB88-vdW": 0.0, "RPBE": 0.0}, {"member": "Co(Me-amd)2", "note": "With shared crowding, 0 K. At 300 °C rev-vdW-DF2 favours solid C after Co(Me-amd)2, by 1.13 eV an atom. The model keeps such atoms on top, for another dose to remove, so a real film may be less pure, or that solid. Any metal from the precursor by itself grows at this compound face's rates, though it would soon cover the face, so such growth may be false. As the precursor lands, a ligand already lets go of much of its hold on the metal, so its binding includes that, and its first barriers aren't those of the whole molecule. Whether a search finds such a form is partly chance, and can make similar precursors' binding differ by over 2 eV. The precursor's carbon has no sink in the model's main runs, so any that stays shuts the face, and limits the growth by assumption. A lack of deposition by the precursor alone, or a window's upper end, is therefore no sign that it's stable. In the other limit, if its carbon can also become graphite with no barrier, which may be too easy, the precursor alone first goes on depositing at 250 °C in rev-vdW-DF2. Only bare C atoms and chains become graphite, so any other fragments can jam the face, and delay that by over 100 K. CoCl2 leaves as fast as its vapour pressure in the model allows at 275 to 350 °C in r²SCAN+rVV10. That rate is an upper bound, and the pressure can be several powers of ten off, so any etching, onset or end of growth there is unsure. Each functional takes free Co(Me-amd)2 at its own lowest spin, with 1 unpaired electron in rev-vdW-DF2, but 3 in r²SCAN+rVV10. On the face they all began from rev-vdW-DF2's spin, so one that favours another may bind it too weakly, by up to several tenths of an eV. At 225 °C in optB88-vdW the cycles don't settle, but swing, and their mean is given. Such swings need the model's uniform layer, and may not be real. In rev-vdW-DF2 at 225 to 400 °C a dose converts or removes nearly all of the main solid in the one layer within reach, so with a deeper reach it might go on. Near or below the simulated amounts of Cl*, DFT's layers rebuild the face or react, so their saturation is unsure, and a real face may go on reacting.", "rev-vdW-DF2": 25.0, "r²SCAN+rVV10": 0.0, "optB88-vdW": 25.0, "RPBE": 0.0}, {"member": "Co(acac)2", "note": "Any metal from the precursor by itself grows at this compound face's rates, though it would soon cover the face, so such growth may be false. The precursor's carbon has no sink in the model's main runs, so any that stays shuts the face, and limits the growth by assumption. A lack of deposition by the precursor alone, or a window's upper end, is therefore no sign that it's stable. In the other limit, if its carbon can also become graphite with no barrier, which may be too easy, the precursor alone still stops up to 650 °C in rev-vdW-DF2. Other residues, or fragments that don't reach bare C, can still shut the face, so that is no sign of stability either. Each functional takes free Co(acac)2 at its own lowest spin, with 1 unpaired electron in rev-vdW-DF2, but 3 in r²SCAN+rVV10. On the face they all began from rev-vdW-DF2's spin, so one that favours another may bind it too weakly, by up to several tenths of an eV. Near or below the simulated amounts of O*, DFT's layers rebuild the face or react, so their saturation is unsure, and a real face may go on reacting.", "rev-vdW-DF2": 0.0, "r²SCAN+rVV10": 0.0, "optB88-vdW": 0.0, "RPBE": 0.0}, {"member": "Co(acac)3", "note": "Any metal from the precursor by itself grows at this compound face's rates, though it would soon cover the face, so such growth may be false. The precursor's carbon has no sink in the model's main runs, so any that stays shuts the face, and limits the growth by assumption. A lack of deposition by the precursor alone, or a window's upper end, is therefore no sign that it's stable. In the other limit, if its carbon can also become graphite with no barrier, which may be too easy, the precursor alone still stops up to 650 °C in rev-vdW-DF2. Other residues, or fragments that don't reach bare C, can still shut the face, so that is no sign of stability either.", "rev-vdW-DF2": 0.0, "r²SCAN+rVV10": 0.0, "optB88-vdW": 0.0, "RPBE": 0.0}, {"member": "Co(iPr-amd)2", "note": "Any metal from the precursor by itself grows at this compound face's rates, though it would soon cover the face, so such growth may be false. As the precursor lands, a ligand already lets go of much of its hold on the metal, so its binding includes that, and its first barriers aren't those of the whole molecule. Whether a search finds such a form is partly chance, and can make similar precursors' binding differ by over 2 eV. The precursor's carbon has no sink in the model's main runs, so any that stays shuts the face, and limits the growth by assumption. A lack of deposition by the precursor alone, or a window's upper end, is therefore no sign that it's stable. In the other limit, if its carbon can also become graphite with no barrier, which may be too easy, the precursor alone first goes on depositing at 250 °C in rev-vdW-DF2. Only bare C atoms and chains become graphite, so any other fragments can jam the face, and delay that by over 100 K. Each functional takes free Co(iPr-amd)2 at its own lowest spin, with 1 unpaired electron in rev-vdW-DF2, but 3 in r²SCAN+rVV10 and 3 in RPBE. On the face they all began from rev-vdW-DF2's spin, so one that favours another may bind it too weakly, by up to several tenths of an eV. Growth counts as self-limited at 350 to 375 °C in rev-vdW-DF2; 350 °C in optB88-vdW, though it's unlimited at a lower temperature. Only thresholds tell the two apart, so it may still rise in step with the dose. At 300 °C in optB88-vdW the cycles don't settle, but swing, and their mean is given. Such swings need the model's uniform layer, and may not be real. Near or below the simulated amounts of N*, DFT's layers rebuild the face or react, so their saturation is unsure, and a real face may go on reacting.", "rev-vdW-DF2": 0.0, "r²SCAN+rVV10": 0.0, "optB88-vdW": 0.0, "RPBE": 0.0}, {"member": "Co(iPr-dad)2", "note": "Any metal from the precursor by itself grows at this compound face's rates, though it would soon cover the face, so such growth may be false. The precursor's carbon has no sink in the model's main runs, so any that stays shuts the face, and limits the growth by assumption. A lack of deposition by the precursor alone, or a window's upper end, is therefore no sign that it's stable. In the other limit, if its carbon can also become graphite with no barrier, which may be too easy, the precursor alone still stops up to 650 °C in rev-vdW-DF2. Other residues, or fragments that don't reach bare C, can still shut the face, so that is no sign of stability either.", "rev-vdW-DF2": 0.0, "r²SCAN+rVV10": 0.0, "optB88-vdW": 0.0, "RPBE": 0.0}, {"member": "Co(tmeda)Cl2", "note": "With shared crowding, 75 K. Any metal from the precursor by itself grows at this compound face's rates, though it would soon cover the face, so such growth may be false. As the precursor lands, a ligand already lets go of much of its hold on the metal, so its binding includes that, and its first barriers aren't those of the whole molecule. Whether a search finds such a form is partly chance, and can make similar precursors' binding differ by over 2 eV. The precursor's carbon has no sink in the model's main runs, so any that stays shuts the face, and limits the growth by assumption. A lack of deposition by the precursor alone, or a window's upper end, is therefore no sign that it's stable. In the other limit, if its carbon can also become graphite with no barrier, which may be too easy, the precursor alone first goes on depositing at 450 °C in rev-vdW-DF2. Only bare C atoms and chains become graphite, so any other fragments can jam the face, and delay that by over 100 K. In rev-vdW-DF2 at 200 to 400 °C a dose converts or removes nearly all of the main solid in the one layer within reach, so with a deeper reach it might go on. Near or below the simulated amounts of Cl*, DFT's layers rebuild the face or react, so their saturation is unsure, and a real face may go on reacting.", "rev-vdW-DF2": 225.0, "optB88-vdW": 250.0, "RPBE": 0.0}, {"member": "Co2(CO)8", "note": "Any metal from the precursor by itself grows at this compound face's rates, though it would soon cover the face, so such growth may be false. The precursor's carbon has no sink in the model's main runs, so any that stays shuts the face, and limits the growth by assumption. A lack of deposition by the precursor alone, or a window's upper end, is therefore no sign that it's stable. In the other limit, if its carbon can also become graphite with no barrier, which may be too easy, the precursor alone first goes on depositing at 275 °C in rev-vdW-DF2. Only bare C atoms and chains become graphite, so any other fragments can jam the face, and delay that by over 100 K. CoCl2 leaves as fast as its vapour pressure in the model allows at 275 to 350 °C in r²SCAN+rVV10. That rate is an upper bound, and the pressure can be several powers of ten off, so any etching, onset or end of growth there is unsure. In rev-vdW-DF2 at 375 °C a dose converts or removes nearly all of the main solid in the one layer within reach, so with a deeper reach it might go on.", "rev-vdW-DF2": 0.0, "r²SCAN+rVV10": 0.0, "optB88-vdW": 0.0, "RPBE": 0.0}, {"member": "CoCl2", "note": "At 250 °C rev-vdW-DF2 favours solid CoCl2 after CoCl2, by 0.08 eV an atom. The model keeps such atoms on top, for another dose to remove, so a real film may be less pure, or that solid. For this halide the functionals may err downhill. rev-vdW-DF2's enthalpy of 1/2 [CoCl2]2(g) → Co(s) + Cl2(g) at 25 °C is 0.99 eV, 40% under ωB97M-V's 1.66 (which uses the metal's measured sublimation), and optB88-vdW's is near it. So their growth, above all by the precursor alone, may be false or begin too cold. Any metal from the precursor by itself grows at this compound face's rates, though it would soon cover the face, so such growth may be false. In rev-vdW-DF2 CoCl2's dose is over 10,000 times its vapour pressure at 50 to 225 °C, so it would probably just condense there. The model doesn't let it, so any growth there may be false. At 225 °C in optB88-vdW the cycles don't settle, but swing, and their mean is given. Such swings need the model's uniform layer, and may not be real. In rev-vdW-DF2 at 200 to 400 °C a dose converts or removes nearly all of the main solid in the one layer within reach, so with a deeper reach it might go on. Near or below the simulated amounts of Cl*, DFT's layers rebuild the face or react, so their saturation is unsure, and a real face may go on reacting.", "rev-vdW-DF2": 50.0, "r²SCAN+rVV10": 125.0, "optB88-vdW": 50.0, "RPBE": 0.0}, {"member": "CoCp(CO)2", "note": "Any metal from the precursor by itself grows at this compound face's rates, though it would soon cover the face, so such growth may be false. The precursor's carbon has no sink in the model's main runs, so any that stays shuts the face, and limits the growth by assumption. A lack of deposition by the precursor alone, or a window's upper end, is therefore no sign that it's stable. In the other limit, if its carbon can also become graphite with no barrier, which may be too easy, the precursor alone first goes on depositing at 375 °C in rev-vdW-DF2. Only bare C atoms and chains become graphite, so any other fragments can jam the face, and delay that by over 100 K. ", "rev-vdW-DF2": 0.0, "r²SCAN+rVV10": 0.0, "optB88-vdW": 0.0, "RPBE": 0.0}, {"member": "CoH(PF3)4", "note": "Any metal from the precursor by itself grows at this compound face's rates, though it would soon cover the face, so such growth may be false. Growth counts as self-limited at 425 to 600 °C in optB88-vdW, though it's unlimited at a lower temperature. Only thresholds tell the two apart, so it may still rise in step with the dose.", "rev-vdW-DF2": 0.0, "r²SCAN+rVV10": 0.0, "optB88-vdW": 0.0, "RPBE": 0.0}]}]}